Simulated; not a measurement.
{"property": "migration barrier, by several methods", "host": "C", "host_structure": "diamond-cubic", "defect": "interstitial Al", "charge": 1, "unpaired_electrons": 0, "definition": "The highest point of the lowest path that was found on which the guest can travel without end in at least one direction, counted from the defect's lowest form (a form is a relaxed local minimum), at a fixed charge and spin. As for diffusion in equilibrium, the path needn't pass through that form, though a guest that starts there has to get out of it first. The guest may take a host atom's site while that atom stays beside it (within 3.3 Å for the lowest form, unless the path has a lower one, and about 4.7 Å on the way, or 0.3 Å more in the larger cell). It leaves out the energy to form the defect, and any trapping at others. That path is r²SCAN's, for travel in all three dimensions. A rough first look in r²SCAN tried the charges +3 and +1. This one was taken as the lowest of those over part of the gap. It needn't be the stable one at a given Fermi level.", "in_every_method": "The structures are r²SCAN's, in fixed supercells on the host's r²SCAN lattice, and the other methods' values are at those. A method shares the doubts of those that it builds on. There is no zero-point, thermal or spin–orbit term, and the two functionals have no added dispersion term. The values are for supercells with no spin polarisation, and a state with opposite moments on two parts of the defect can be lower. A charged cell has a uniform background, and no correction, which would nearly cancel in a barrier.", "check_against_measurements": "The measured barriers were of guests and vacancies, mostly in silicon, all under 2.1 eV, and none of a halogen. RPA+ and CCSD(T) came no nearer than r²SCAN. The search can miss a lower form or path, which no later method would mend, and a measured barrier can include trapping or be along a harder direction.", "methods": [{"method": "r²SCAN", "program": "dft", "how": "Plane-wave PAW DFT, on the host's r²SCAN lattice, with the supercell fixed and all atoms free. Forms were relaxed from many starts and joined by climbing-image elastic bands, in r²SCAN at 420 eV, in 128 sites with one mean-value k-point. The search then went on from its low forms and hops in 432 sites with the Γ point. In all it took 91 relaxations and 76 bands in r²SCAN. r²SCAN's barrier is from single points on the deciding structures, at 520 eV with one mean-value k-point. Those runs were made earlier, and aren't among the times below.", "known_error": "It missed 20 measured barriers in covalent semiconductors by 0.11 eV on average (at worst 0.75 too low).", "barrier_eV": 0.46}, {"method": "HSE06", "program": "dft", "how": "r²SCAN's value, plus the change from r²SCAN to HSE06 in self-consistent single points, in 128 sites at 520 eV with one mean-value k-point.", "known_error": "It missed 20 measured barriers in covalent semiconductors by 0.14 eV on average (at worst 0.76 too low).", "barrier_eV": 0.58}, {"method": "RPA+ on r²SCAN's orbitals", "program": "dft", "how": "r²SCAN's value, plus the change from r²SCAN to exact exchange with random-phase correlation and a local short-range correction, evaluated once on r²SCAN's orbitals. That is for the whole cell of 128 sites at 500 eV, without the cores' correlation, at the one k-point (½, ½, 0).", "known_error": "It missed 19 measured barriers in covalent semiconductors by 0.11 eV on average (at worst 0.78 too low). Another k-point moved its change by up to 0.24 eV in a test with a small gap, and by 0.03 or less in four others.", "barrier_eV": 0.49, "each_run_with_its_scf": ["16.9 minutes on 32 vCPUs, with 23 GiB", "16.8 minutes on 32 vCPUs, with 23 GiB"]}, {"method": "RPA+ on HSE06's orbitals", "program": "dft", "how": "HSE06's value, plus the change from HSE06 to exact exchange with random-phase correlation and a local short-range correction, evaluated once on HSE06's orbitals. That is for the whole cell of 128 sites at 500 eV, without the cores' correlation, at the one k-point (½, ½, 0).", "known_error": "It missed 20 measured barriers in covalent semiconductors by 0.11 eV on average (at worst 0.77 too low). Other k-points moved its change by up to 0.05 eV in five hops in Si and Ge.", "barrier_eV": 0.52, "each_run_with_its_scf": ["19.6 minutes on 32 vCPUs, with 29 GiB", "13.8 minutes on 32 vCPUs, with 29 GiB"]}, {"method": "CCSD(T) embedded in RPA+", "program": "dft", "how": "The value in RPA+ on HSE06's orbitals, plus the change when coupled cluster with singles, doubles and perturbative triples replaces it for 58 electrons on and around 1 Al and 10 C, in the same cell and at the same k-point. It keeps about 8 to 11 virtual natural orbitals for each occupied one, with an MP2 correction for more. The rest of the crystal stays in RPA+.", "known_error": "It missed 20 measured barriers in covalent semiconductors by 0.11 eV on average (at worst 0.73 too low). A larger region or more virtual orbitals moved it by up to 0.03 eV in five simple closed-shell hops.", "barrier_eV": 0.51, "each_run_with_its_scf_and_rpa": ["44.4 minutes on 32 vCPUs, with 35 GiB", "44.2 minutes on 32 vCPUs, with 35 GiB"]}], "warnings_in_those_runs": {"correlation_precision": "With these settings, the correlated method runs partly below double precision."}, "structures": {"about": "r²SCAN's places in the smaller cell, in Å, of the atoms near the change, at the minimum and then at the saddle, where like atoms are paired by nearness. The saddle needn't lie beside the minimum, so the arrows needn't show a single hop, and an atom's periodic image may be nearer to the guest than the place that is shown. A star marks CCSD(T)'s region.", "unit_cell_ang": [[3.56, 0.0, 0.0], [0.0, 3.56, 0.0], [0.0, 0.0, 3.56]], "supercell_ang": [[0.0, 7.12, 7.12], [7.12, 0.0, 7.12], [7.12, 7.12, 0.0]], "atoms": ["Al* 0.00 0.00 0.00 → -0.47 -0.12 -0.40", "C* -1.16 -0.37 1.15 → -1.17 -0.44 1.17", "C* 0.30 -1.68 -0.28 → 0.27 -1.66 -0.18", "C* -0.85 1.29 -0.98 → -0.71 1.42 -1.14", "C* 1.13 -0.72 -1.12 → 1.14 -0.63 -1.05", "C* -1.88 0.37 0.06 → -2.05 0.23 0.29", "C* 0.11 0.31 -1.94 → 0.16 0.40 -2.02", "C* 0.99 1.28 0.87 → 0.93 1.20 0.80", "C* -0.04 0.37 1.88 → -0.01 0.35 1.79", "C* 1.95 0.31 -0.09 → 1.89 0.31 -0.08", "C* 0.07 2.17 -0.06 → 0.09 2.16 -0.11", "C -1.69 -1.44 -1.83 → -1.68 -1.43 -1.81", "C -2.62 -0.56 -0.93 → -2.67 -0.57 -0.87", "C -0.78 -2.38 -1.00 → -0.77 -2.39 -0.97", "C -0.82 -0.57 -2.76 → -0.80 -0.54 -2.77", "C 1.01 -2.38 0.79 → 1.02 -2.38 0.82", "C 0.93 -0.56 2.62 → 0.93 -0.56 2.61", "C 1.84 -1.44 1.70 → 1.85 -1.45 1.72", "C -1.79 -1.46 1.80 → -1.78 -1.52 1.82", "C 2.77 -0.57 0.83 → 2.75 -0.57 0.83", "C -2.68 1.28 0.86 → -2.70 1.30 0.90", "C -1.72 2.12 -1.86 → -1.70 2.15 -1.89", "C -0.85 1.28 2.68 → -0.84 1.26 2.65", "C 1.95 -1.51 -1.94 → 1.93 -1.49 -1.90", "C 0.98 1.23 -2.76 → 1.02 1.26 -2.80", "C 2.77 1.23 -0.97 → 2.76 1.23 -0.96", "C -0.83 3.02 0.84 → -0.83 3.01 0.82", "C -1.73 2.14 1.74 → -1.73 2.14 1.74"]}, "run_times": ["r²SCAN single point, in the DFT code, 2 runs (129 atoms): 7 to 8 s each on 16 vCPUs (AMD EPYC).", "HSE06 single point, in the DFT code, 2 runs (129 atoms): 17 to 27 s each on 16 vCPUs (AMD EPYC).", "RPA+ single point on r²SCAN's orbitals, in the DFT code, 2 runs (129 atoms): 1,007 to 1,014 s each on 32 vCPUs (AMD EPYC).", "RPA+ single point on HSE06's orbitals, in the DFT code, 2 runs (129 atoms): 829 to 1,178 s each on 32 vCPUs (AMD EPYC).", "CCSD(T) within RPA+ single point on HSE06's orbitals, in the DFT code, 2 runs (129 atoms): 2,654 to 2,667 s each on 32 vCPUs (AMD EPYC)."]}